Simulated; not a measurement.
{"material": "Cmcm TiSi₂(001) on Pbcn ZnTa₂O₆(010)", "family": "metals on semiconductors and insulators", "design": {"substrate": "ZnTa2O6", "film": "TiSi2 Cmcm", "fit": 1}, "method": "Our DFT code. r²SCAN+rVV10 with PAW at 480 eV and a dipole correction, on two stoichiometric slabs that meet at one interface, in vacuum. A metal's slab is about 12 Å thick, and another's about 18 to 22 Å, or less in the densest crystals. The learned potential PET-MAD, with D3, thins the strained film, relaxes each slab's far face, and searches the placings of a few stored endings. It moves a magnetic metal, and some other magnets, only as a whole, and those thin as a usual metal does. For up to three pairs of endings, DFT then relaxes up to 6 Å on each side of the interface, with the rest of the film rigid, and the same atoms of each slab alone. The values are those of the pair with the highest work of separation less the cost of its two cuts, which is the potential's less what the bare slabs gain in DFT. Band edges are the unstrained bulk crystals' in HSE06, plus spin–orbit shifts from r²SCAN in VASP where an element is as heavy as Cu (in a magnet, only with Se, Br, Te or I). They are lined up by the atoms' potentials in each slab's middle, and followed to the interface along any field there. Where a metal's carriers enter r²SCAN's own bands, they are read just behind the relaxed atoms. The crystals were relaxed once beforehand in VASP's r²SCAN+rVV10, and PET-MAD ranked their faces.", "check_against_measurements": {"summary": "The barriers were compared with published measurements on 249 pairs, whatever face was measured and with a pair's two barriers related by its measured gap, and were 0.45 eV off for electrons and 0.53 for holes (root mean square), with the largest misses on wide gaps. Their differences between two substrates under one metal beat predicting none, though for electrons only narrowly without the gaps of over 5 eV, but those between two metals on one substrate didn't: they were 0.44 eV off against 0.38, though 70% of those measured at 0.2 eV or more had the right sign. The works were compared with those of 62 pairs, mostly from liquid drops on ceramics or glass and then raised by 28% (the median by which the solid metals' calculated surface energies exceed their liquids' measured surface tensions), and were 0.76 J/m² too high on average, most of all on nitrides, SiC and diamond, and their differences were worse than predicting none (1.04 against 0.54 J/m²). The dipole is unchecked. Where two metals' barriers were calculated to differ by 0.65 eV or more, the measured difference was typically a third of that, so a ranking of metals is the calculation's, and may not hold in real contacts. The 25 electron barriers that were calculated at 0.6 eV or less, with 1.5 eV or more for holes, were 0.5 eV too low on average. About a fifth of the library was added after this comparison: most of its magnets, ordered alloys and semimetals, every crystal of over 24 atoms, and those with Pr, Nd or a noble gas. Eleven electron barriers with those metals, seven of them Cr's, were then 0.77 eV off, or 0.43 without Cr on BN, which was 2.2 eV too low. Three more were stopped unfinished.", "properties": {"electron barrier": {"bar": "missed, with an error in a change of substrate of 0.63 eV, against a bar of 0.40 and 1.31 for predicting no change", "least_change_taken_as_resolved": "0.65 eV"}, "hole barrier": {"bar": "missed, with an error in a change of substrate of 0.80 eV, against a bar of 0.40 and 1.71 for predicting no change", "least_change_taken_as_resolved": "0.8 eV"}}, "failed": {"a barrier's change between two metals on one substrate": "an error of 0.44 eV, against a bar of 0.40 and 0.38 for predicting no change", "work of separation": "an error in a change of 1.04 J/m², against a bar of 0.45 and 0.54 for predicting no change"}}, "known_limit": "Against measurements of liquid metals on crystals with a gap, this method's works of separation did worse than predicting no change. They are those of ideal, clean faces, and can be many times the measured ones, above all on diamond, SiC and nitrides.", "no_result": "The band edges of bulk ZnTa₂O₆ couldn't be calculated, so no DFT was run on the interface. The electrons did not reach self-consistency.", "run_times": ["r²SCAN+rVV10 potentials and edges of a bulk crystal in our DFT code (36 atoms): 16 s on 16 vCPUs (Intel Xeon).", "HSE06 band edges of a bulk crystal in our DFT code (36 atoms): 21 s on 60 vCPUs (AMD EPYC).", "a step, with no result: 999 s on 16 vCPUs (AMD EPYC).", "structure search with the learned potential PET-MAD and D3 (225 atoms): 747 s on 16 vCPUs (AMD EPYC)."]}